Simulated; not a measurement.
{"formula": "Mn4B3", "space_group": "Pnma", "property": "orbital make-up of the electronic states", "method": {"name": "r²SCAN, with Löwdin's projections of the states", "program": "our DFT code", "known_error": "In our tests on 61 crystals, our DFT code and VASP agreed within 0.05 eV on a centre and 1 point on a share nine times in ten, but another choice of orbitals often changes a share by 10 to 60% of itself, and typically moves a centre by 0.1 eV, or by 0.3 for an early metal's d and 0.7 for a metal's p."}, "notes": ["Our DFT code projects the states on free atoms' orbitals, made orthogonal by Löwdin's method, and our own script averages over energy, so counts and shares are approximate.", "A shell's centre is the mean energy of the middle 80% of its filled states, over all its element's atoms, and its marks are the means around their 10% and 90% points. Its count includes its share of the bonds, so a formally empty shell has one too.", "Energies are from the Fermi level, and states are counted down to −12 eV, or −17 for B 2p. A shell may have gaps between its marks, so its centre is a mean and needn't be a level. Weight in a distant band can pull a mark far out, and the centre too.", "Densities of states are of both spins, and are converged to about 5%, except beside narrow peaks and in dips. Those at the Fermi level are averaged over about 0.1 eV, so beside a steep edge they take in its tail.", "The rest of the states lies in shells that aren't named, such as most elements' outer s, or in no orbital, as between the atoms. Most metals' empty p shells aren't projected on, so their neighbours' counts and shares take in part of that weight.", "The remaining notes are on the crystal's structure and ground state.", "r²SCAN can give a metal moments that are too large, or that the real one lacks, and can choose the wrong order."], "caution": "The crystal's structure or ground state is in some doubt; see the notes after the results.", "values": {"filled_shells": {"Mn 3d": {"electrons_per_atom": 5.8, "centre_eV": -2.5, "lower_mark_eV": -5.3, "upper_mark_eV": -0.7}, "B 2p": {"electrons_per_atom": 2.7, "centre_eV": -4.66, "lower_mark_eV": -8.7, "upper_mark_eV": -1.8}}, "states_at_the_fermi_level_per_eV_per_atom": 0.42, "mean_states_per_eV_per_atom_in_ranges_from_the_fermi_level": {"−1.5 to 0 eV": 0.79, "−0.3 to 0 eV": 0.48, "0 to 0.3 eV": 0.45, "0 to 1.5 eV": 0.52}, "shares_at_the_fermi_level_percent": {"Mn 3d": 84, "B 2p": 12, "the rest": 4}, "states_at_the_fermi_level_per_eV_per_atom_of_its_element": {"Mn 3d": 0.62, "B 2p": 0.12}}, "structure": {"cell": {"a": 12.371, "b": 2.983, "c": 6.77}, "sites": [["Mn", "4c", 0.0502, 0.25, 0.2484], ["Mn", "4c", 0.1272, 0.25, 0.8444], ["Mn", "4c", 0.3018, 0.25, 0.6249], ["Mn", "4c", 0.3461, 0.25, 0.0102], ["B", "4c", 0.0237, 0.25, 0.5611], ["B", "4c", 0.24, 0.25, 0.3224], ["B", "4c", 0.4624, 0.25, 0.521]], "relaxed_in": "r²SCAN", "starting_structure": "a guess, made by putting other elements into another crystal's structure, and relaxing or resizing it with learned potentials"}, "ground_state": {"method": "r²SCAN", "program": "our DFT code", "energy_above_hull_meV_per_atom": 78, "magnetic_order": "antiferromagnetic"}, "notes_on_the_results": {"notes": ["Within 1.5 eV of the Fermi level the density of states, per eV and atom and averaged over about 0.1 eV, is highest (1.14) at −1.30 eV. Within 1.5 eV of the Fermi level it is lowest (0.42) at the Fermi level.", "The remaining notes are on the crystal's structure and ground state.", "Learned potentials relaxed some other structures of this formula and put them higher, and DFT didn't calculate them, so one may still be lower.", "In its magnetic order, a distortion shifts atoms by up to 0.03 Å, which is averaged out in the structure that is given."]}, "run_times": {"this_property": ["Our DFT code, r²SCAN single point with density of states (56 atoms, 108 k-points, 660-point k-mesh for the density of states, spin-polarised): 11 min on 16 vCPUs (AMD EPYC)."]}}